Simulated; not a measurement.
{"formula": "Ta3Nb8", "space_group": "C2/m", "property": "Bader charges", "method": {"name": "r²SCAN, with Bader's analysis of the density", "program": "our DFT code", "known_error": "In our tests on over 100 crystals, our DFT code's and VASP's mean charges of an element differed by 0.01 e in the median, and by about 0.3 e at most, in perchlorates, where our DFT code's match a calculation with all the electrons."}, "notes": ["A Bader charge is not an oxidation state: in a salt it's usually smaller, and in an alloy it also counts how the atoms share the space.", "Our own script averages the atoms' charges, and gives any maximum of the density on a bond between two like atoms of a non-metal or metalloid to those atoms.", "Electrons between the atoms, as in an electride, count as an atom's unless the density has a maximum there.", "The values leave out spin–orbit coupling."], "structure": {"cell": {"a": 13.578, "b": 4.698, "c": 7.162, "beta": 119.78}, "sites": [["Ta", "2a", 0, 0, 0], ["Ta", "4i", 0.27, 0, 0.3616], ["Nb", "4i", 0.0911, 0, 0.4571], ["Nb", "4i", 0.1821, 0, 0.9047], ["Nb", "4i", 0.3643, 0, 0.8204], ["Nb", "4i", 0.4566, 0, 0.2738]], "relaxed_in": "r²SCAN", "starting_structure": "a guess, made by putting other elements into another crystal's structure, and relaxing or resizing it with learned potentials"}, "values": {"mean_charges_e": {"Ta": -0.13, "Nb": 0.05}, "mean_basin_volumes_Å3": {"Ta": 19.1, "Nb": 17.6}}, "ground_state": {"method": "r²SCAN", "program": "our DFT code", "energy_above_hull_meV_per_atom": 3, "magnetic_order": "none"}, "run_times": {"this_property": ["Our DFT code, r²SCAN single point with Bader charges (11 atoms, 525 k-points): 21 s on 16 vCPUs (AMD EPYC)."]}}